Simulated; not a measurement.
{"formula": "LiCa2Rh3", "space_group": "R-3m", "property": "plasma frequency and Fermi velocity", "method": {"name": "r²SCAN", "program": "The DFT code and BoltzTraP2 26.3.1", "known_error": "In our tests on 28 metals, its plasma frequencies missed the measured ones by 13% in the median and were mostly too high, most of all in the magnets Fe and FeSn, at 1.7 and 2.6 times the measured."}, "notes": ["BoltzTraP2 interpolated the bands from 1469 irreducible k-points. The sums over the Fermi surface are at 300 K, without spin–orbit coupling. The plasma frequency is Drude's, unscreened. All electrons are taken to have one mean free path λ, which isn't calculated. Correlations that make electrons heavier are left out.", "These are the figures of the magnetic order that is given, and can change much with that order.", "The remaining notes are on the crystal's structure and ground state.", "r²SCAN can give a metal moments that are too large, or that the real one lacks, and can choose the wrong order."], "caution": "The crystal's structure or ground state is in some doubt; see the notes after the results.", "structure": {"cell": {"a": 5.329, "c": 13.076}, "sites": [["Li", "3a", 0, 0, 0], ["Ca", "6c", 0, 0, 0.3805], ["Rh", "9d", 0.5, 0, 0.5]], "relaxed_in": "r²SCAN", "starting_structure": "a guess, made by putting other elements into another crystal's structure, and relaxing or resizing it with learned potentials"}, "values": {"plasma_frequency_eV": 4.48, "rms_fermi_velocity_1e5_m_per_s": 4.86, "resistivity_times_mean_free_path_1e-16_ohm_m2": 14.5, "lowest_plasma_frequency_eV": 1.71, "highest_plasma_frequency_eV": 5.35, "resistivity_times_mean_free_path_along_best_axis_1e-16_ohm_m2": 10.2, "resistivity_times_mean_free_path_along_worst_axis_1e-16_ohm_m2": 95.8, "spin_polarisation_of_current_percent": 4}, "ground_state": {"method": "r²SCAN", "program": "dft", "energy_above_hull_meV_per_atom": 0, "magnetic_order": "ferromagnetic", "kind_of_order_is_decided_in_this_method": false}, "notes_on_the_results": {"notes": ["The plasma frequency is 5.35 eV in the ab plane and 1.71 along c, with a root mean square of 4.48.", "The resistivity times λ is 10.2 × 10⁻¹⁶ Ω m² in the ab plane and 95.8 along c, with a harmonic mean of 14.5.", "The mean plasma frequency is 3.23 eV for the majority spin and 3.11 eV for the minority spin, which add in squares. In these sums the two spins have 0.15 and 0.43 states per eV and atom, with root-mean-square velocities of 6.99 and 3.90 × 10⁵ m/s. With one relaxation time, the current's spin polarisation is 4%, in favour of the majority spin.", "The remaining notes are on the crystal's structure and ground state.", "The magnetic order is undecided, since the lowest states are too close to rank with confidence.", "The ground state leaves out spin–orbit coupling, which is strong on Rh, and can change or remove the moments, and with them the order and any gap."]}, "run_times": {"this_property": ["r²SCAN single point with band energies, 8 runs (6 atoms, 1,024 k-points, spin-polarised): from 7 s (bands at 85 k-points) to 24 s (bands at 320 k-points) on 16 vCPUs, summing to 93 s.", "BoltzTraP2, band interpolation and Boltzmann transport, 4 runs (6 atoms, 11 bands): from 23 s (489 irreducible k-points) to 33 s (1,469 irreducible k-points) on 4 vCPUs (AMD EPYC), summing to 1.8 min.", "Together these used 32 vCPU-minutes."]}}